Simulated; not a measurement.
{"formula": "Ba5Sn2P6", "space_group": "Pbam", "property": "band gap", "method": {"name": "HSE06, without phonons or spin–orbit coupling, but for the values that name the coupling", "program": "dft", "known_error": "In our tests on 27 semiconductors to which it gave under 1 eV, HSE06 missed the measured gap by 0.2 eV on average."}, "notes": ["The change that spin–orbit coupling makes to the gap is from HSE06 made self-consistent with it."], "values": {"band_gap_eV": 0.79, "gap_type": "direct", "valence_top_at": "Γ", "conduction_bottom_at": "Γ", "least_direct_gap_eV": 0.79, "band_gap_with_spin_orbit_eV": 0.78, "least_direct_gap_with_spin_orbit_eV": 0.78}, "structure": {"cell": {"a": 12.812, "b": 14.532, "c": 4.243}, "sites": [["Ba", "2a", 0, 0, 0], ["Ba", "4g", 0.1182, 0.2385, 0], ["Ba", "4g", 0.1241, 0.5707, 0], ["Sn", "4h", 0.2188, 0.8991, 0.5], ["P", "4g", 0.1426, 0.8128, 0], ["P", "4h", 0.085, 0.3971, 0.5], ["P", "4h", 0.1753, 0.0695, 0.5]], "relaxed_in": "r²SCAN+rVV10", "starting_structure": "a guess, made by putting other elements into another crystal's structure, and relaxing or resizing it with learned potentials"}, "ground_state": {"method": "r²SCAN+rVV10", "program": "dft", "energy_above_hull_meV_per_atom": 8, "band_gap_eV": 0.43, "band_gap_with_spin_orbit_eV": 0.42, "magnetic_order": "none"}, "run_times": {"this_property": ["HSE06 single point with band energies (26 atoms, 12 k-points, bands at 5 k-points): 30 s on 32 vCPUs (AMD EPYC).", "HSE06 single point (26 atoms, 6 k-points): 17 s on 16 vCPUs (AMD EPYC).", "HSE06+SOC single point (26 atoms, 6 k-points): 53 s on 32 vCPUs (AMD EPYC).", "Together these used 49 vCPU-minutes."]}}